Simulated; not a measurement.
{"subject": "Segregation of Cl to the Σ7 (321)[-111] symmetric tilt boundary of Ir (fcc)", "series": ["Guests at the Σ7 (321)[-111] symmetric tilt boundary of Ir (fcc), in which the guest changes", "Cl at the grain boundaries of Ir (fcc), in which the boundary changes", "Cl at the Σ7 (321)[-111] symmetric tilt boundary of fcc metals, in which the host changes"], "method": "Plane-wave PAW r²SCAN, at a cutoff of 570 eV, with no spin–orbit coupling, zero-point energy or entropy. The periodic cell has 144 sites and one guest for every 0.83 nm² of the boundary, 8.6 Å from its images. Its size is fixed, and its second boundary, whose atoms are held, is 12.6 Å away. The learned potential PET-MAD proposed forms at the boundary from 62 starts. r²SCAN relaxed 8 of those forms, mostly the likeliest to be lowest. The perfect crystal, in a cell of 108 sites, was searched likewise. The starts had the guest both on sites and in holes, and an atom that it replaces goes to the perfect crystal. A guest beside a vacancy wasn't tried, and a large one may lie lower there. Relaxations ran to 0.015 eV/Å, looser than the program's default, on 5 k-points with a Gaussian smearing of 0.25 eV. Each energy is a single point on 29 k-points, at a smearing of 0.15 eV, with a search for lower electronic states, extrapolated to no smearing. In those the program solves a few k-points and interpolates to the rest, which isn't its default, and the search's trials take a coarser mesh. The other cells' meshes are about as dense. The other methods are such single points on r²SCAN's lowest structures, scaled to their own volume of Ir: PBEsol (390 eV, lengths × 0.9959) and RPBE (390 eV, lengths × 1.011). Neighbours are an element's atoms up to 1.25 times as far as its nearest. A segregation energy is a form's energy less that of the guest's lowest form in the perfect crystal, so a negative one means that the boundary binds it. Whether the guest would dissolve or precipitate isn't tested.", "known_errors": "In our tests on 14 cases in metals, twice the area moved the lowest segregation energy by 0.04 eV on average (6% of the mean size, and at most 0.20 eV), and the change in the work of separation by 0.05 eV on average (5% of the mean size, and at most 0.39 eV). Harder searches on other potentials found a form over 0.05 eV lower, in the bulk or at the boundary, in none of 40 random cases, and on the faces in 1 of 40.", "lab_check": "This sort missed its lab check, of segregation energies in metals. Differences between guests' enthalpies in one metal were off by 0.43 eV, or 139% of their measured size. The median of three of our higher-energy boundaries stood for a polycrystal. Ours is the lowest site's energy at 0 K, while a measurement is made hot, and averages over many sites.", "clean_boundary": {"method": "r²SCAN", "crystal": "fcc", "sigma": 7, "disorientation_deg": 38.21, "energy_J_m2": 1.521, "excess_volume_A": 0.28, "work_of_separation_J_m2": 4.77, "roomiest_hole_radius_A": 2.17, "roomiest_hole_radius_in_the_bulk_A": 1.92, "repeat_in_coincidence_cells": 1, "found_by": "A search of 1,725 trials on interatomic potentials, ranked by the learned PET-MAD, varied the grains' slide, the boundary's number of atoms and its repeat, at the crystal's composition. r²SCAN relaxed the lowest candidates, and this is the lowest of those that ended soundly, or the simplest that ties with it."}, "in_the_perfect_crystal": [{"form": "in place of Ir", "r²SCAN": {"site_without_the_guest": {"neighbours": "12 Ir at a mean 2.72 Å", "Voronoi_volume_A3": 14.2}, "guest_off_that_site_A": 0.6, "guest_to_neighbours_A": {"Ir": [2.34, 2.34, 2.34, 2.84, 2.84, 2.84, 2.84, 2.84, 2.84]}, "guest_Voronoi_volume_A3": 14.7, "largest_move_of_the_host_A": 0.09, "guest_Bader_charge_e": -0.31}}], "at_the_boundary": [{"form": "in place of Ir, 0.4 Å from the plane (the roomiest site)", "such_places_per_nm2": 7.23, "r²SCAN": {"site_without_the_guest": {"neighbours": "10 Ir at a mean 2.72 Å", "Voronoi_volume_A3": 15.6}, "guest_off_that_site_A": 0.61, "guest_to_neighbours_A": {"Ir": [2.33, 2.41, 2.52, 2.52, 2.8]}, "guest_Voronoi_volume_A3": 16.3, "largest_move_of_the_host_A": 0.14, "guest_Bader_charge_e": -0.33, "segregation_energy_eV": -2.24}}, {"form": "in place of Ir, 1.0 Å from the plane", "such_places_per_nm2": 7.23, "r²SCAN": {"site_without_the_guest": {"neighbours": "11 Ir at a mean 2.73 Å", "Voronoi_volume_A3": 15.2}, "guest_off_that_site_A": 0.72, "guest_to_neighbours_A": {"Ir": [2.37, 2.42, 2.45, 2.51, 2.91, 2.93]}, "guest_Voronoi_volume_A3": 16.4, "largest_move_of_the_host_A": 0.26, "guest_Bader_charge_e": -0.36, "segregation_energy_eV": -1.88}}, {"form": "in place of Ir, 1.4 Å from the plane", "such_places_per_nm2": 7.23, "r²SCAN": {"site_without_the_guest": {"neighbours": "12 Ir at a mean 2.78 Å", "Voronoi_volume_A3": 15.1}, "guest_off_that_site_A": 0.75, "guest_to_neighbours_A": {"Ir": [2.32, 2.37, 2.45, 2.51]}, "guest_Voronoi_volume_A3": 16.0, "largest_move_of_the_host_A": 0.14, "guest_Bader_charge_e": -0.32, "segregation_energy_eV": -1.46}}, {"form": "in place of Ir, 0.5 Å from the plane", "such_places_per_nm2": 7.23, "r²SCAN": {"site_without_the_guest": {"neighbours": "9 Ir at a mean 2.62 Å", "Voronoi_volume_A3": 14.7}, "guest_off_that_site_A": 0.56, "guest_to_neighbours_A": {"Ir": [2.27, 2.33, 2.38, 2.82]}, "guest_Voronoi_volume_A3": 15.7, "largest_move_of_the_host_A": 0.17, "guest_Bader_charge_e": -0.36, "segregation_energy_eV": -1.45}}, {"form": "in place of Ir, 1.8 Å from the plane", "such_places_per_nm2": 7.23, "r²SCAN": {"site_without_the_guest": {"neighbours": "11 Ir at a mean 2.70 Å", "Voronoi_volume_A3": 14.7}, "guest_off_that_site_A": 0.73, "guest_to_neighbours_A": {"Ir": [2.36, 2.42, 2.43, 2.44, 2.86, 2.95]}, "guest_Voronoi_volume_A3": 15.6, "largest_move_of_the_host_A": 0.1, "guest_Bader_charge_e": -0.35, "segregation_energy_eV": -1.42}}, {"form": "in place of Ir, 2.7 Å from the plane", "such_places_per_nm2": 7.23, "r²SCAN": {"site_without_the_guest": {"neighbours": "12 Ir at a mean 2.73 Å", "Voronoi_volume_A3": 14.4}, "guest_off_that_site_A": 0.82, "guest_to_neighbours_A": {"Ir": [2.3, 2.32, 2.41, 2.81, 2.85, 2.85]}, "guest_Voronoi_volume_A3": 15.3, "largest_move_of_the_host_A": 0.27, "guest_Bader_charge_e": -0.33, "segregation_energy_eV": -0.8}}, {"form": "in place of Ir, 2.7 Å from the plane (the tightest site)", "such_places_per_nm2": 7.23, "r²SCAN": {"site_without_the_guest": {"neighbours": "12 Ir at a mean 2.70 Å", "Voronoi_volume_A3": 14.0}, "guest_off_that_site_A": 0.65, "guest_to_neighbours_A": {"Ir": [2.34, 2.36, 2.38, 2.45, 2.63, 2.77]}, "guest_Voronoi_volume_A3": 14.4, "largest_move_of_the_host_A": 0.22, "guest_Bader_charge_e": -0.33, "segregation_energy_eV": -0.04}}], "lowest_form": {"segregation_energy_eV": {"r²SCAN": -2.24, "PBEsol": -2.19, "RPBE": -2.05}, "agreement": "The methods agree on the sign. In r²SCAN, PBEsol and RPBE the boundary binds the guest. They span 0.19 eV, or 8% of the largest."}, "cohesion": {"method": "The cell is parted at the weakest cut that was found for the clean boundary (others may be as weak) by 13 Å of vacuum, with a dipole correction, and relaxed. The change in the work of separation is the guest's energy on the faces less that in its lowest form at the boundary (Rice and Wang's measure), so a positive one strengthens it and a negative one embrittles it. This is ideal brittle parting, with no plasticity, and it matters only as far as the guest gathers there. r²SCAN relaxed 4 of the potential's forms on the faces. Some places that would also draw an added Ir atom out of the perfect crystal aren't counted for an added guest.", "lab_check": "This sort passed its lab check, of the sign of a guest's effect on cohesion in metals. Most of those measurements are loose, and the size of the change is unchecked.", "with_the_guest_in_its_lowest_form_on_or_just_under_either_face": {"form": "1.3 Å beyond the outermost plane of a face, with one Ir site left empty 2.3 Å away", "r²SCAN": {"site_without_the_guest": {"neighbours": "6 Ir at a mean 2.62 Å"}, "guest_off_that_site_A": 2.34, "guest_to_neighbours_A": {"Ir": [2.36, 2.41]}, "largest_move_of_the_host_A": 0.12, "guest_Bader_charge_e": -0.4, "change_in_work_function_eV": 0.09, "segregation_energy_eV": -6.97}, "change_in_work_of_separation_eV_per_guest": {"r²SCAN": -4.73, "PBEsol": -4.49, "RPBE": -4.6}, "at_this_coverage": {"r²SCAN": {"J_m2": -0.91, "percent_of_the_clean_work": -19.1}}, "agreement": "The methods agree on the sign. In r²SCAN, PBEsol and RPBE it lowers the work of separation of the boundary. They span 0.24 eV, or 5% of the largest."}, "with_the_guest_left_where_that_cut_finds_it": {"form": "1.2 Å beyond the outermost plane of a face, with one Ir site left empty 1.9 Å away", "r²SCAN": {"site_without_the_guest": {"neighbours": "8 Ir at a mean 2.67 Å"}, "guest_off_that_site_A": 1.93, "guest_to_neighbours_A": {"Ir": [2.37, 2.48]}, "largest_move_of_the_host_A": 0.43, "guest_Bader_charge_e": -0.43, "change_in_work_function_eV": 0.09, "segregation_energy_eV": -5.98}, "change_in_work_of_separation_eV_per_guest": {"r²SCAN": -3.74, "PBEsol": -3.34, "RPBE": -3.62}, "at_this_coverage": {"r²SCAN": {"J_m2": -0.72, "percent_of_the_clean_work": -15.1}}, "agreement": "The methods agree on the sign. In r²SCAN, PBEsol and RPBE it lowers the work of this parting, which isn't the easiest. They span 0.40 eV, or 11% of the largest."}}, "structure": {"about": "The lowest form at the boundary, relaxed in r²SCAN, in Å, from the guest outwards. The boundary is normal to z.", "cell": [[8.88, -4.153, 0.0], [2.22, 8.306, 0.0], [0.0, 0.0, 25.233]], "atoms": "Cl 0.00 0.00 0.00; Ir -0.70 -1.12 1.93; Ir 0.53 -2.34 -0.15; Ir -1.69 1.86 -0.13; Ir 1.55 1.79 0.87; Ir -1.80 0.07 -2.14; Ir -0.70 1.57 2.41; Ir 0.46 -1.42 -2.61; Ir 2.73 -1.08 -1.05; Ir 1.51 0.07 2.90; Ir -3.03 0.22 1.31; Ir 0.47 3.13 -1.04; Ir 0.46 1.26 -3.08; Ir -1.72 -2.57 -1.56; Ir 2.70 1.54 -1.57; Ir -2.86 -2.31 0.94; Ir 3.62 0.20 1.28; Ir 1.55 -2.61 2.36; Ir -1.75 2.73 -2.58; Ir -3.97 -1.05 -1.01; Ir -0.83 -3.99 1.26; Ir 2.65 -0.23 -3.60; Ir -0.71 -0.23 4.44; Ir -3.96 1.56 -1.54; Ir 3.80 -2.32 0.94; Ir 1.52 2.74 3.38; Ir 0.45 -4.09 -2.08; Ir -2.91 3.08 1.81; Ir -2.93 -1.42 3.39; Ir 2.56 -3.97 -0.50; Ir -1.90 4.36 -0.51; Ir -1.76 -1.71 -4.11; Ir -0.69 -2.90 3.88; Ir 2.68 -2.90 -3.08; Ir -2.92 1.25 3.89; Ir -1.78 0.97 -4.66; Ir -0.70 4.21 2.87; Ir 0.44 -0.51 -5.16; Ir 3.74 -1.41 3.37; Ir 4.94 1.83 -0.14; Ir 4.88 0.08 -2.09; Ir 0.45 3.92 -3.61; Ir -4.00 -0.23 -3.61; Ir 1.52 -1.72 4.91; Ir 2.67 2.43 -4.10; Ir 3.74 1.25 3.87; Ir -0.70 2.44 4.93; Ir 0.44 -3.20 -4.66; Ir 1.51 -5.24 1.79; Ir 1.51 0.96 5.46; Ir 0.45 2.15 -5.65; Ir -3.99 2.44 -4.11; Ir 3.71 -4.11 2.87; Ir 1.51 -4.39 4.40; Ir -1.76 5.41 -3.08; Ir 2.67 -2.00 -5.64; Ir -1.78 3.64 -5.16; Ir -2.93 3.91 4.39; Ir -2.93 -0.52 5.96; Ir 2.69 -5.56 -2.59; Ir 2.65 0.66 -6.19; Ir -0.69 -2.01 6.45; Ir 4.88 0.96 -4.65; Ir -2.90 5.69 2.36; Ir -1.78 -0.84 -6.67; Ir -2.93 -3.20 5.45; Ir 3.74 -0.52 5.95; Ir -0.71 0.65 6.99; Ir 1.51 3.62 5.95; Ir -3.99 -2.00 -5.64; Ir -5.14 -1.72 4.91; Ir -1.79 -3.50 -6.19; Ir 3.73 -3.20 5.44; Ir -2.91 2.15 6.44; Ir -4.01 0.66 -6.19; Ir 2.67 -4.67 -5.15; Ir 0.44 -2.31 -7.18; Ir -1.78 1.84 -7.18; Ir 1.53 -0.84 7.47; Ir 0.43 0.36 -7.72; Ir 3.75 2.14 6.44; Ir 2.66 3.33 -6.66; Ir 1.51 -3.51 6.98; Ir -0.70 3.31 7.48; Ir 1.53 1.83 7.99; Ir -4.00 3.32 -6.67; Ir 2.65 -1.12 -8.22; Ir 0.43 3.03 -8.22; Ir -2.91 -2.32 7.98; Ir 4.88 1.84 -7.18; Ir -2.93 4.80 6.98; Ir 2.65 -3.79 -7.71; Ir -2.92 0.36 8.52; Ir -5.14 -0.84 7.47; Ir 3.75 -2.32 7.98; Ir -1.79 4.52 -7.71; Ir -0.69 -1.13 9.02; Ir -4.01 -1.12 -8.22; Ir 2.64 1.54 -8.75; Ir 3.74 0.36 8.51; Ir -1.80 -2.61 -8.75; Ir -0.70 -3.80 8.51; Ir -1.80 0.06 -9.24; Ir -0.70 1.54 9.55; Ir -4.02 1.54 -8.75; Ir 0.43 -1.42 -9.75; Ir -2.91 3.03 9.02; Ir 1.52 -2.62 9.55; Ir 0.42 -4.10 -9.24; Ir 1.52 0.05 10.04; Ir -1.79 2.74 -9.75; Ir 0.39 1.25 -10.26; Ir 4.86 0.06 -9.24; Ir 1.53 -5.28 9.02; Ir -0.70 4.21 10.04; Ir 2.61 -2.90 -10.26; Ir 1.53 2.73 10.55; Ir -2.91 -1.42 10.54; Ir 2.62 -0.30 -10.81; Ir 3.75 -1.42 10.55; Ir -0.72 -2.90 11.06; Ir 3.74 -4.10 10.04; Ir 0.40 3.85 -10.81; Ir -2.92 5.69 9.55; Ir -2.94 1.25 11.06; Ir 2.65 -5.57 -9.75; Ir -4.04 -0.30 -10.81; Ir -1.68 -1.56 -11.33; Ir -0.71 -0.30 11.61; Ir 3.72 1.25 11.06; Ir -1.83 5.40 -10.26; Ir -1.86 0.96 -11.68; Ir 2.76 2.60 -11.33; Ir 0.36 -3.19 -11.68; Ir -3.90 2.60 -11.33; Ir 1.65 -1.56 12.13; Ir -0.57 2.60 12.13; Ir 1.51 -4.46 11.61; Ir -2.93 3.85 11.61; Ir 1.47 0.96 12.48; Ir 4.80 0.96 -11.68; Ir -5.01 -1.56 12.13; Ir -2.97 -3.19 12.48; Ir 3.69 -3.19 12.48"}, "run_times": ["relaxations with the learned potential PET-MAD, which propose the guest's sites, 3 runs (108 to 144 atoms): 163 to 273 s each on 16 vCPUs (AMD EPYC).", "r²SCAN relaxation, 3 runs (108 to 109 atoms): 135 to 346 s each on 8 vCPUs (AMD EPYC).", "r²SCAN single point, with a search for lower electronic states, in the DFT code, 9 runs (108 to 144 atoms): 302 to 2,205 s each on 16 vCPUs (AMD EPYC, Intel Xeon).", "r²SCAN single point, with a search for lower electronic states, in the DFT code (108 atoms): 48 s on one H100.", "PBEsol stresses of the perfect crystal, for its lattice, in the DFT code (1 atoms): 5 s on 16 vCPUs (AMD EPYC).", "PBEsol single point, with a search for lower electronic states, in the DFT code, 7 runs (108 to 144 atoms): 19 to 34 s each on one H200.", "RPBE stresses of the perfect crystal, for its lattice, in the DFT code (1 atoms): 5 s on 16 vCPUs (AMD EPYC).", "RPBE single point, with a search for lower electronic states, in the DFT code (108 atoms): 19 s on one H100.", "RPBE single point, with a search for lower electronic states, in the DFT code, 6 runs (108 to 144 atoms): 21 to 37 s each on one H200.", "r²SCAN relaxation, 6 runs (144 to 145 atoms): 445 to 673 s each on 16 vCPUs (AMD EPYC, Intel Xeon).", "r²SCAN relaxation, 10 runs (144 to 145 atoms): 15 to 52 s each on one H200.", "r²SCAN single point, with a search for lower electronic states, in the DFT code, 3 runs (144 atoms): 96 to 102 s each on one H200."]}